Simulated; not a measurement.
{"formula": "EuYCl4", "space_group": "C2/c", "property": "magnetic ground state among collinear orders", "method": {"name": "r²SCAN+rVV10", "program": "dft", "known_error": "On compounds whose moments are Eu's in our tests, it told rightly whether a magnet has a net moment or is an antiferromagnet in 40 of 65, gave a net moment to 25 of the 51 antiferromagnets, and gave moments to all 6 that have no magnetic order. Its competing phases and elements may have used any of our builds. Put on one zero, their energies agreed within 0.13 meV per atom in nine of ten, but about one magnetic run in fifty ended in another state."}, "notes": ["The moments are spins alone, and a site's is that within a sphere whose radius is about 0.4 of its atom's shortest bond.", "The polarisation is averaged over about 0.1 eV.", "r²SCAN can make the volume of a compound of divalent Eu 5% too small."], "caution": "Some of these results are doubtful; see the notes after them.", "structure": {"cell": {"a": 8.808, "b": 12.67, "c": 6.427, "beta": 124.07}, "sites": [["Y", "4e", 0, 0.0021, 0.25], ["Eu", "4e", 0, 0.6362, 0.25], ["Cl", "8f", 0.1164, 0.1755, 0.0829], ["Cl", "8f", 0.2012, 0.4393, 0.2689]], "relaxed_in": "r²SCAN+rVV10", "starting_structure": "a guess, made by putting other elements into a known structure and scaling its cell"}, "values": {"magnetic_order": "ferromagnetic", "kind_of_order_is_decided_in_this_method": false, "net_moment_μB_per_formula_unit": 7.03, "magnetisation_T": 0.55, "site_moments_μB": {"Eu": 6.88}, "spin_polarisation_at_fermi_level_percent": 31, "list_of_orders": [{"order": "spins opposed in 1/4 of the Eu–Eu pairs at 4.71 Å and half at 7.34 Å", "energy_meV_per_magnetic_atom": -20}, {"order": "spins opposed in half of the Eu–Eu pairs at 4.71 Å and all at 7.34 Å", "energy_meV_per_magnetic_atom": -20}, {"order": "spins opposed in half of the Eu–Eu pairs at 4.71 Å and none at 7.34 Å", "energy_meV_per_magnetic_atom": -20}, {"order": "spins opposed in 3/4 of the Eu–Eu pairs at 4.71 Å and half at 7.34 Å", "energy_meV_per_magnetic_atom": -20}, {"order": "parallel spins", "energy_meV_per_magnetic_atom": 0}, {"order": "spins opposed in all of the Eu–Eu pairs at 4.71 Å and all at 7.34 Å", "energy_meV_per_magnetic_atom": 1.5}]}, "ground_state": {"method": "r²SCAN+rVV10", "program": "dft", "energy_above_hull_meV_per_atom": 52}, "notes_on_the_results": {"notes": ["By their coarse meshes of k-points, the list's energies can be several meV off.", "The magnetic order is undecided, since the lowest states are too close to rank with confidence. One of them has opposed spins and no net moment, and the values are for another.", "This is the lowest state found from nine collinear starts. The list's distances and energies, per Eu, are from rougher runs with fewer k-points, on the structure relaxed from parallel spins. With the full k-points, and relaxed only where that promised a gain, the best other state lies 0.1 meV per Eu higher. The list leaves out further states, from +1.8 up.", "The list's differences are far larger than the final runs', so its states probably have other fillings of the orbitals, and those differences aren't couplings of the spins.", "r²SCAN puts europium's filled 4f states too high, which often closes a gap, and then makes its magnetic order and spin polarisation unreliable. In that functional the crystal's electrons nearly fill whole bands, so the real one may well be a semiconductor.", "r²SCAN+rVV10 can choose the wrong magnetic order in a metal."]}}